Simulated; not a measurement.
{"title": "Diffusion of He through WSi₂, as an interstitial", "series": ["He in silicides, between the sites", "Light impurities in WSi₂, between the sites"], "method": "Plane-wave PAW DFT in VASP 6.6.1, in a neutral periodic cell of the ideal crystal, of fixed size, with no spin–orbit coupling. The supercells have no spin, though PBEsol tested the guest's main structures for a moment. The learned potentials PET-MAD-S 1.6 and PET-OMAD-S 1.0 proposed structures and shaped the optimiser's steps, and give none of the values. r²SCAN relaxed them with quicker settings: a coarse 2×2×2 k-mesh, a smearing of 0.2 eV, a cutoff of 400 eV, and softer PAW datasets, some with fewer semicore shells. Those also gave the guest's force constants, by central differences with the host held still. Its final energies are single points at 500 eV, with the recommended or harder datasets, on a 4×4×4 mesh in the coarse mesh's density (Harris's energy), extrapolated from a smearing of 0.1 eV to none. For those each structure was given any symmetry that it had within 0.1 Å, and stretched to those datasets' lattice, which was relaxed at 800 eV. r²SCAN+rVV10, PBEsol and RPBE gave single points at those structures on the coarse mesh, stretched to each one's own lattice (for r²SCAN+rVV10 only to first order, by the pressure), and take r²SCAN's correction for the mesh and its force constants. Each relaxed its own gases and elements.", "search": "Between them the potentials found 17 forms and tried 128 paths. r²SCAN's runs on those that could matter numbered 25 for single points, 1 for relaxations and 6 for searches for saddles. Each new saddle that converged was followed down to its ends. Twenty random cases were searched again, harder and from another seed but with the same potentials. They gave no path that was over 0.02 eV (1%) lower. The guest may push out a host atom that stays near, but the crystal has no other defect. In a real film, grain boundaries are often much faster than the lattice.", "definitions": "A migration barrier is the highest saddle of the lowest path found on which the guest can travel without end in those directions, over its lowest form. Directions are on the conventional cell's three axes. The diffusivity is a lone interstitial's, from harmonic transition-state theory for each hop found, summed over the crystal's network of them. It counts only the guest's own vibrations, and leaves out the host's, tunnelling, recrossing, expansion, melting and changes of phase. The theory fails where a barrier is under a few kT, and an error of 0.1 eV is 0.75 decades at 400 °C. The activation energy and D₀ are those of the tangent to ln D against 1/kT. The permeability is the interstitials' steady flux times a film's thickness, with 1 bar of each named gas on one side and no guest on the other. It assumes a dilute solution, surfaces in equilibrium with the gases, and that no compound of the guest forms, so under a reactive gas it's only a coefficient, to be scaled down to the guest's real activity. A relaxation volume is the defect's swelling of the crystal at a fixed shape: the rise in the cell's pressure times its volume, over the bulk modulus for an even scaling of the perfect crystal. A free crystal's can differ much where the crystal is anisotropic or its atoms shift under pressure, and a small one even in sign. The strain energy is roughly what the even swelling would release, and hasn't been taken off.", "known_errors": "We found no sound measurement for this sort of guest and host, so these values are unchecked. In tests, a still finer mesh moved barriers by up to 0.04 eV (3%) in eight cases, harder datasets at 600 eV by up to 0.01 eV (1%) in six, and a self-consistent density by as much in five. The fine mesh's own correction can be 0.2 eV (about 10%), so the path that the coarse one chose may not be quite the lowest. The cell's size wasn't tested. Relaxation volumes come from the coarse mesh, and were up to 12% off for five interstitials, and probably about 20% for copper's vacancy, though one doubtful test gave 50%. A hop that seemed to lie well under the highest had only one single point, which can miss its top.", "doubts": ["Some of these results are doubtful; see the notes after them."], "host": {"name": "WSi₂", "structure": "tetragonal MoSi₂ type", "space_group": "I4/mmm (139)", "r²SCAN lattice constants, Å": [3.213, 3.213, 7.805], "r²SCAN bulk modulus, under a uniform stretch with no relaxation, GPa": 238, "supercell": "192 sites, about 15 Å or more from their images", "formation energy, eV per atom": {"r²SCAN": -0.3, "r²SCAN+rVV10": -0.33, "PBEsol": -0.45, "RPBE": -0.31}, "r²SCAN mean Bader charges, e": {"W": 0.08, "Si": -0.04}}, "traps": "In r²SCAN, the Si vacancy binds this guest by 3.83 eV. In r²SCAN, the W vacancy binds this guest by 4.48 eV. With vacancies in equilibrium, r²SCAN has at most about 10^-15 of the guests as interstitials at 400 °C. So a measured diffusivity would be that much lower, unless the guest moves faster with vacancies, which wasn't calculated. Such traps lower the effective diffusivity, but not the steady permeation by interstitials.", "values": {"migration barrier within the (0 0 1) plane, eV": {"static": {"r²SCAN": 0.56, "r²SCAN+rVV10": 0.58, "PBEsol": 0.69, "RPBE": 0.62}, "with zero-point energies": {"r²SCAN": 0.5, "r²SCAN+rVV10": 0.52, "PBEsol": 0.63, "RPBE": 0.55}}, "migration barrier in all three dimensions, eV": {"static": {"r²SCAN": 1.44, "r²SCAN+rVV10": 1.46, "PBEsol": 1.42, "RPBE": 1.39}, "with zero-point energies": {"r²SCAN": 1.42, "r²SCAN+rVV10": 1.44, "PBEsol": 1.4, "RPBE": 1.37}}, "agreement": "r²SCAN, r²SCAN+rVV10, PBEsol and RPBE put the lowest static barrier from 0.56 to 0.69 eV, a spread of 23% of r²SCAN's value.", "diffusivity in the fastest direction": {"direction, in r²SCAN at 400 °C": "within the (0 0 1) plane", "log₁₀ D, with D in m²/s": {"100 °C": {"r²SCAN": -13.1, "r²SCAN+rVV10": -13.4, "PBEsol": -14.8, "RPBE": -13.9}, "400 °C": {"r²SCAN": -9.9, "r²SCAN+rVV10": -10.0, "PBEsol": -10.8, "RPBE": -10.3}, "800 °C": {"r²SCAN": -8.4, "r²SCAN+rVV10": -8.5, "PBEsol": -9.0, "RPBE": -8.6}}, "activation energy at 400 °C, eV": {"r²SCAN": 0.54, "r²SCAN+rVV10": 0.56, "PBEsol": 0.67, "RPBE": 0.6}, "log₁₀ D₀ at 400 °C, with D₀ in m²/s": {"r²SCAN": -5.8, "r²SCAN+rVV10": -5.8, "PBEsol": -5.8, "RPBE": -5.8}}, "diffusivity in the slowest direction": {"direction, in r²SCAN at 400 °C": "along [0 0 1]", "log₁₀ D, with D in m²/s": {"100 °C": {"r²SCAN": -24.8, "r²SCAN+rVV10": -25.1, "PBEsol": -24.6, "RPBE": -24.1}, "400 °C": {"r²SCAN": -16.0, "r²SCAN+rVV10": -16.2, "PBEsol": -15.9, "RPBE": -15.7}, "800 °C": {"r²SCAN": -11.9, "r²SCAN+rVV10": -12.0, "PBEsol": -11.9, "RPBE": -11.7}}, "activation energy at 400 °C, eV": {"r²SCAN": 1.48, "r²SCAN+rVV10": 1.5, "PBEsol": 1.45, "RPBE": 1.41}, "log₁₀ D₀ at 400 °C, with D₀ in m²/s": {"r²SCAN": -5.0, "r²SCAN+rVV10": -5.0, "PBEsol": -5.1, "RPBE": -5.1}}, "log₁₀ of the permeability in the fastest direction, in atoms m⁻¹ s⁻¹": {"under He": {"100 °C": {"r²SCAN": -71.0, "r²SCAN+rVV10": -71.1, "PBEsol": -66.5, "RPBE": -69.2}, "400 °C": {"r²SCAN": -32.2, "r²SCAN+rVV10": -32.2, "PBEsol": -29.7, "RPBE": -31.2}, "800 °C": {"r²SCAN": -14.1, "r²SCAN+rVV10": -14.2, "PBEsol": -12.6, "RPBE": -13.5}}}}, "the lowest form, in r²SCAN": {"form": "The guest lies 1.74 Å from the nearest site, which is one of Si.", "guest's nearest atoms' distances, Å": {"Si": [1.89, 1.89, 1.89, 1.89]}, "guest's Bader charge, e": -0.28, "guest's Bader volume, Å³": 3.4, "quanta of the guest's vibrations, meV": [95, 100, 100], "relaxation volume, Å³": 7.3, "strain energy of the fixed cell, eV": 0.02, "atoms around the guest (x y z from it, Å)": "Si 0.00 -1.75 -0.72; Si 0.00 1.75 -0.72; Si 1.75 0.00 0.72; Si -1.75 0.00 0.72; W 0.00 -1.63 1.97; W 0.00 1.63 1.97; W 1.63 0.00 -1.97; W -1.63 0.00 -1.97"}, "the highest saddle for travel within the (0 0 1) plane, in r²SCAN": {"on a hop in which": "the guest moves 1.2 Å", "form": "The guest lies 1.18 Å from the nearest site, which is one of Si.", "guest's nearest atoms' distances, Å": {"Si": [1.62, 1.87]}, "guest's Bader charge, e": -0.23, "guest's Bader volume, Å³": 3.6, "quanta of the guest's vibrations across the path, meV": [67, 107], "relaxation volume, Å³": 8.8, "strain energy of the fixed cell, eV": 0.02, "atoms around the guest (x y z from it, Å)": "Si -0.78 -1.39 0.24; Si 1.30 0.74 -1.12; W 1.20 0.70 1.70; Si -0.50 2.22 0.33; Si -2.13 0.57 -1.03; W -0.56 -1.07 -2.35; W -2.12 0.57 1.59; Si 2.66 -0.98 0.31; Si 1.09 -2.60 -1.04; Si -0.48 -0.97 2.85; W -0.49 2.18 -2.30; W 1.06 -2.60 1.57"}, "the highest saddle for travel in all three dimensions, in r²SCAN": {"on a hop in which": "the guest moves 2.47 Å", "form": "The guest lies 1.31 Å from the nearest site, which is one of W.", "guest's nearest atoms' distances, Å": {"W": [1.6]}, "guest's Bader charge, e": -0.17, "guest's Bader volume, Å³": 3.1, "quanta of the guest's vibrations across the path, meV": [77, 185], "relaxation volume, Å³": 10.4, "strain energy of the fixed cell, eV": 0.03, "atoms around the guest (x y z from it, Å)": "W -1.60 0.00 0.00; W 2.12 0.00 0.00; Si 0.37 -1.71 -1.33; Si 0.37 1.71 -1.33; Si 0.37 -1.71 1.33; Si 0.37 1.71 1.33; Si -1.32 0.00 2.60; Si -1.32 0.00 -2.60; Si 1.91 0.00 -2.58; Si 1.91 0.00 2.58; W -1.30 3.19 0.00; W -1.30 -3.19 0.00"}, "path": {"about": "These hops can be repeated without end, with any steps between forms that differ by under 0.35 Å, which are taken to have no barrier and aren't listed. Energies here are r²SCAN's with the quicker settings, which can be 0.1 eV or more off, over form A, which is the lowest. A form with no energy wasn't fully relaxed in DFT, and its shape may be a learned potential's.", "forms": {"A": {"energy, eV": 0.0, "form": "The guest lies 1.74 Å from the nearest site, which is one of Si.", "guest's nearest atoms' distances, Å": {"Si": [1.89, 1.89, 1.89, 1.89]}}, "B": {"energy, eV": null, "form": "The guest lies 1.04 Å from the nearest site, which is one of Si.", "guest's nearest atoms' distances, Å": {"Si": [1.56, 1.98]}}}, "hops": [{"from": "A", "to": "B", "in which": "the guest moves 1.2 Å", "top, eV": 0.55}, {"from": "B", "to": "A", "in which": "the guest moves 1.2 Å", "top, eV": 0.55}]}, "notes_on_the_results": {"doubts": ["Vacancies' energies converge slowly with the cell's size in MoSi₂ and WSi₂. "]}, "run_times": ["a perfect crystal, relaxed in r²SCAN in VASP, 4 runs (1 to 3 atoms): 74 to 657 s each on 32 vCPUs (AMD EPYC, Intel Xeon).", "a perfect crystal, relaxed in PBEsol in VASP, 3 runs (1 to 3 atoms): 35 to 256 s each on 32 vCPUs (AMD EPYC).", "a perfect crystal, relaxed in RPBE in VASP, 3 runs (1 to 3 atoms): 33 to 394 s each on 32 vCPUs (AMD EPYC, Intel Xeon).", "a perfect crystal, relaxed in r²SCAN+rVV10 in VASP, 3 runs (1 to 3 atoms): 73 to 430 s each on 32 vCPUs (AMD EPYC).", "a reference gas, relaxed in r²SCAN in VASP, with its vibrations (1 atoms): 48 s on 16 vCPUs (AMD EPYC).", "a reference gas, relaxed in PBEsol in VASP, with its vibrations (1 atoms): 33 s on 16 vCPUs (AMD EPYC).", "a reference gas, relaxed in RPBE in VASP, with its vibrations (1 atoms): 43 s on 16 vCPUs (AMD EPYC).", "a reference gas, relaxed in r²SCAN+rVV10 in VASP, with its vibrations (1 atoms): 65 s on 16 vCPUs (AMD EPYC).", "single points in r²SCAN and r²SCAN+rVV10 in VASP, with Bader charges by critic2, and r²SCAN's levels on the fine mesh, 5 runs (192 to 193 atoms): 6,406 to 13,645 s each on 32 vCPUs (AMD EPYC, Intel Xeon).", "a PBEsol single point in VASP, on the coarse mesh, 5 runs (192 to 193 atoms): 1,274 to 4,791 s each on 16 vCPUs (AMD EPYC).", "a RPBE single point in VASP, on the coarse mesh, 5 runs (192 to 193 atoms): 1,508 to 3,155 s each on 16 vCPUs (AMD EPYC).", "a search for forms and paths with the learned potential PET-MAD-S 1.6, which only proposes structures (193 atoms): 1,993 s on 8 vCPUs (AMD EPYC).", "a search for forms and paths with the learned potential PET-OMAD-S 1.0, which only proposes structures (193 atoms): 1,456 s on 8 vCPUs (AMD EPYC).", "the choice of the next runs, with any further paths from the learned potential PET-MAD-S 1.6, 9 runs: 2 to 3 s each on 4 vCPUs (AMD EPYC, Intel Xeon).", "a r²SCAN single point in VASP, to screen a proposed structure, 25 runs (193 atoms): 1,057 to 2,704 s each on 16 vCPUs (AMD EPYC, Intel Xeon).", "a r²SCAN relaxation in VASP, with the guest's force constants (193 atoms): 11,296 s on 32 vCPUs (AMD EPYC).", "a r²SCAN search for a saddle in VASP, with the guest's force constants and a descent to its ends, 5 runs (193 atoms): 2,616 to 21,615 s each on 32 vCPUs (AMD EPYC, Intel Xeon).", "a r²SCAN search for a saddle in VASP, from an elastic band, with the guest's force constants and a descent to its ends (193 atoms): 23,986 s on 32 vCPUs (Intel Xeon).", "PBEsol single points in VASP, with and without spin, 2 runs (193 atoms): 4,171 to 5,998 s each on 16 vCPUs (AMD EPYC)."]}